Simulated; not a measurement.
{"formula": "Sn6GeF16", "space_group": "C2/c", "property": "effective masses", "method": {"name": "r²SCAN+rVV10 without spin–orbit coupling or phonons, as the bare bands' conductivity masses, averaged over each edge's carriers at 300 K", "program": "The DFT code and BoltzTraP2 26.3.1", "known_error": "We have no test on bands as narrow as its holes', whose masses depend strongly on the functional, and whose real carriers often hop as small polarons, while in our tests the electrons' masses of 12 semiconductors were 8% off HSE06's."}, "notes": ["The layers lie in the bc plane.", "A carrier's mass is the harmonic mean over directions.", "The distance to the next band is the least at one k-point, among the states within 0.1 eV of the edge.", "Values are capped at 50 mₑ. A heavier mass is only rough, and the interpolation's noise can make it far too light.", "Coordinates of k are in the reciprocal axes of the conventional cell.", "The remaining notes are on the crystal's structure and ground state.", "The gap of a halide in r²SCAN+rVV10 is typically 25 to 35% too narrow, by our tests."], "values": {"electron_mass_mₑ": 1.3, "electron_masses_by_direction_mₑ": {"along c": 0.89, "along b": 0.91, "along a": "over 50"}, "electron_mass_within_layers_mₑ": 0.9, "electron_density_of_states_mass_mₑ": 3.7, "effective_density_of_conduction_states_at_300_K_per_cm3": 1.8e+20, "conduction_bottom_at": "near k = (1, 0.38, 0)", "distance_to_the_next_conduction_band_eV": 0.04, "hole_mass_mₑ": 4.3, "hole_masses_by_direction_mₑ": {"at 18° from the normal to the bc plane": 2.5, "at 18° from c": 5.2, "along b": 9.1}, "hole_mass_within_layers_mₑ": 6.2, "hole_density_of_states_mass_mₑ": 6.2, "effective_density_of_valence_states_at_300_K_per_cm3": 3.8e+20, "valence_top_at": "near k = (1, 0.38, 0)", "distance_to_the_next_valence_band_eV": 0.0}, "structure": {"cell": {"a": 17.626, "b": 7.593, "c": 10.849, "beta": 91.09}, "sites": [["Sn", "8f", 0.0682, 0.166, 0.3933], ["Sn", "8f", 0.1414, 0.3946, 0.0285], ["Sn", "8f", 0.2082, 0.0908, 0.6791], ["Ge", "4e", 0, 0.6727, 0.25], ["F", "8f", 0.0424, 0.3287, 0.5997], ["F", "8f", 0.0659, 0.1591, 0.8004], ["F", "8f", 0.0666, 0.4935, 0.7988], ["F", "8f", 0.1308, 0.0031, 0.5095], ["F", "8f", 0.1487, 0.1372, 0.2506], ["F", "8f", 0.1583, 0.3413, 0.4528], ["F", "8f", 0.2198, 0.4924, 0.1567], ["F", "8f", 0.2336, 0.368, 0.904]], "relaxed_in": "r²SCAN+rVV10", "starting_structure": "a guess, made by putting other elements into another crystal's structure, and relaxing or resizing it with learned potentials"}, "ground_state": {"method": "r²SCAN+rVV10", "program": "dft", "energy_above_hull_meV_per_atom": 0, "magnetic_order": "none"}, "notes_on_the_results": {"notes": ["Electrons, whose edge lies at a point near k = (1, 0.38, 0): 0.89 mₑ along c, 0.91 along b and 140 along a, with a harmonic mean of 1.34. Within the layers the mass runs from 0.89 mₑ along c to 0.91 along b, with a harmonic mean of 0.90. Their density-of-states mass, with all bands and valleys, is 3.72 mₑ. At the edge's own wavevector, the next band lies 0.20 eV higher. Among the states within 0.1 eV of the edge, that vertical distance falls to about 0.04 eV."]}, "run_times": {"this_property": ["r²SCAN+rVV10 single point with band energies, 7 runs (46 atoms, 18 k-points): from 17 s (bands at 28 k-points) to 3.1 min (bands at 320 k-points) on 16 vCPUs, summing to 11 min.", "BoltzTraP2, band interpolation and Boltzmann transport (46 atoms, 8 bands, 702 irreducible k-points): 17 s on 4 vCPUs (AMD EPYC).", "Together these used 3.0 vCPU-hours."]}}